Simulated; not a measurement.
{"film": "amorphous InGaZnO₄ (cooled at 270 K/ps)", "defect": "one H in an oxygen vacancy", "series": "Single H atoms in oxygen vacancies in amorphous InGaZnO₄ (cooled at 270 K/ps), from site to site", "method": "Plane-wave PAW DFT in our DFT code, at the one k-point (¼, ¼, ¼) and at the film's own fixed lattice. r²SCAN found the structures, with the middle of a smooth cutoff at 330 eV in the searches and then at 540 eV. HSE06, DD-PBE0 and HISS are single points at those structures, at 510 eV. DD-PBE0 has 1/ε∞ = 0.279 of exact exchange, by the film's calculated ε∞, and HISS is a double range-separated hybrid. An even number of electrons was relaxed without spin, and then tested for a lower magnetic state in r²SCAN, but in the hybrids only at saddles with a narrow gap. \"HSE06, relaxed\" is no single point, but has each structure converged again in HSE06. At each charge DFT relaxed starting structures about the site, and for a full shell that stayed there a learned potential proposed more. The lowest form at the site was taken, which needn't be the lowest in the cell. Where hops were searched, it then settled, step by step, into any lower minimum that it reaches with its electrons kept, either over less than 0.2 eV or, if that minimum is no hop away, by a way no higher than its lowest hop. Values are for the settled form unless they say otherwise. Only forms with the H on metal were searched, and a hydroxyl beside trapped electrons may lie lower. Further electrons count as the defect's if a metal within 4.2 Å of the H has a good share of them, so their trap may be a new bond beside it. Some starts at −1 moved metals or an O by 1 to 3 Å to make room for one, and how fast such a form arises is unknown. The learned potential followed up only the first round of those starts, and only where that gave a new or lower form. A hop moves an O or H by over 1.5 Å to another site, or changes what an H is bonded to. It keeps any trapped electrons at every minimum and saddle on its way, and in r²SCAN has a barrier back of at least 0.15 eV. Its barrier is r²SCAN's highest saddle over the start, with no zero-point energy or correction for images. Where it has several, those within 0.1 eV of that one were tested too, and some lower ones, as where its prefactor is large. Its rate adds the waiting time over any of them that lengthens the wait by a quarter or more in some method. An untested one may still be the slowest. A rate is along that one way, and counts no time in any minimum but the start. A hop's end may fall further. A single hop may be undone, so these aren't the activation energies of diffusion. Climbing-image nudged elastic bands (NEBs) ran towards the likeliest neighbouring minima. A saddle was sought at each hump, and any that converged was relaxed down both sides, until saddles, or NEBs with no hump, joined the two ends, or a few rounds had run. The lowest hops found are given, with each sort of end in turn. Rates are from harmonic transition-state theory with quantum modes and no thermal expansion, times Skodje and Truhlar's tunnelling factor for a parabolic barrier. A prefactor is one saddle's rate divided by exp(−barrier/kT), so it includes the zero-point energy, which the barrier leaves out. Every method's rate has r²SCAN's prefactor, in which any other mode within 15 cm⁻¹ of zero counts as 15. The modes are the whole cell's, at the lower cutoff. Structures and charges are r²SCAN's. In, Ga and Zn count as bonded to O within 2.65, 2.35 and 2.5 Å, and to H within 2.45, 2.2 and 2.25. A bond to O is broken or made if it passes that by 0.15 Å on both sides. Coordinates are in Å from the O, the vacant site, the H or the middle of two H.", "film's_making": "The film is modelled by 8 cubic, periodic and stoichiometric cells of 168 atoms, with no surface and no hydrogen of their own. A learned potential cooled each from a melt, at 270 K/ps from 1,900 to 700 K, at no pressure. r²SCAN relaxed the cells to zero pressure, though a cube keeps a shear stress of about 1 GPa, and aged them: it put a vacancy (neutral, and +2) or a proton at each O, or a hydride beside each metal atom, relaxed, undid that and relaxed again, and kept any form that was over 0.04 eV lower with no O–O or metal–metal bond. A wider search can still find lower ones. A sputtered or ALD film isn't made so, and its structure may differ.", "known_errors": "At 34 sites r²SCAN's search was repeated with twice the effort and another seed. Of their 50 lowest barriers, 37 stayed within 0.05 eV. The rest moved by a median of 24%, and three several-fold, mostly as the defect began in another form. At the full cutoff and with opposite finite differences, 12 hops' r²SCAN prefactors moved by 0.08 of a decade (root mean square; 20%), but the harmonic approximation itself wasn't tested. Converged again in cells eight times as large, in r²SCAN at the lower cutoff, 61 barriers moved by 0.10 eV (root mean square; 12% of their mean), and most where the defect rearranges the film widely. Nine more had saddles whose filled level lay over r²SCAN's conduction edge or within 0.3 eV of it, and at least four of those ionised. Even with their electrons kept at the defect, the nine fell by 25% on average (17% in HSE06 at those structures), and two by over 75%. At the same structures, 31 r²SCAN barriers differed in VASP by 0.05 eV (root mean square; 6%). Against the RPA at the same structures, 36 barriers of defects with H were on average 12% lower in r²SCAN, and 7 to 8% in HSE06 and DD-PBE0, while HISS's scattered by 12%. For 24 of bare vacancies, the root mean square difference was 5% in HSE06 and DD-PBE0, 10% in r²SCAN and 14% in HISS.", "lab_check": "We found no measured barrier or rate that is known to be this defect's, so these values are unchecked. Models of films' anneals and transistors' drift that were built on like calculations have missed their tests against measurements.", "cell": {"atoms": "In24 Ga24 Zn24 O96", "side_Å": 12.9, "film's_density_g/cm³": 5.75}, "site": "cell 7, site 73 (In2Ga2), an O that was chosen at random, apart from its cell's others", "charges": [{"charge": "+1", "start": {"vacant_O_site_in_the_perfect_film": {"its_metals_(and_how_many_O_each_has)": "Ga at 1.90 Å (5 O), Ga at 2.04 Å (5 O), In at 2.12 Å (6 O), In at 2.30 Å (6 O)", "Bader_charge_e": -1.31, "electron's_potential_energy_over_the_mean_at_O_eV": -0.1}, "hydrogen_is": "H on metal", "hydrogen": [{"nearest_O_Å": 2.417, "its_metals": "Ga at 1.71 Å (4 O), In at 1.97 Å (5 O)", "Bader_charge_e": -0.5}]}, "search": "36 relaxations at neighbouring places, 19 NEBs and 23 saddles", "ionising": "It can give electrons to the conduction band, as it becomes a hydroxyl. In r²SCAN the lowest such way found has its top 1.43 eV over the start. That is only an upper bound, and has no rate, since the band lies well over its true edge at this k-point.", "hops": [{"hop": "H moves among the metals", "saddles_on_the_way": 1, "H_moves_Å": [4.52], "film's_change": {"furthest_move": "Zn by 0.90 Å", "move_over_0.5_Å": "1 Zn and 1 O", "bonds_broken": "1 In–O and 1 Zn–O", "bonds_made": "1 Zn–O"}, "saddle": {"its_unstable_mode_moves_most": "In", "hydrogen": [{"nearest_O_Å": 2.386, "its_metals": "In at 1.89 Å (5 O), In at 2.15 Å (5 O)", "Bader_charge_e": -0.46}], "atoms_within_3.5_Å_of_the_moving_H_xyz": "H 0.00 0.00 0.00; In 0.67 -0.93 1.50; In -0.01 2.15 -0.04; O 0.27 -1.24 -2.02; O 0.98 1.30 1.82; O -1.91 1.50 -0.57; In -1.49 0.12 -2.04; Ga 2.03 -0.87 -1.63; O 2.39 -1.41 0.12; Ga -0.70 -2.56 -1.13; O 0.03 -2.96 0.51; O -2.29 -1.61 -1.18; O -0.72 -0.62 3.07; O 2.23 2.35 -0.44; Ga 2.66 1.84 1.30", "imaginary_wavenumber_cm⁻¹": 64}, "end": {"hydrogen_is": "H on metal", "hydrogen": [{"nearest_O_Å": 2.5, "its_metals": "In at 1.73 Å (4 O)", "Bader_charge_e": -0.36}]}, "end_over_the_start_eV": {"r²SCAN": 0.97, "HSE06": 0.89, "DD-PBE0": 0.86, "HISS": 0.73}, "barrier_eV": {"r²SCAN": 1.39, "HSE06": 1.48, "DD-PBE0": 1.5, "HISS": 1.57, "HSE06, relaxed": 1.47}, "barrier's_range_across_methods": {"eV": 0.18, "percent_of_their_mean": 12}, "zero-point_change_eV": -0.04, "rates": {"100 °C": {"prefactor_THz": 96.0, "log10_of_the_rate_per_second": {"r²SCAN": -4.8, "HSE06": -6.0, "DD-PBE0": -6.3, "HISS": -7.3, "HSE06, relaxed": -5.8}, "range_in_decades": 2.5, "H's_rate_over_D's": 1.1}, "250 °C": {"prefactor_THz": 87.0, "log10_of_the_rate_per_second": {"r²SCAN": 0.5, "HSE06": -0.3, "DD-PBE0": -0.5, "HISS": -1.2, "HSE06, relaxed": -0.2}, "range_in_decades": 1.8, "H's_rate_over_D's": 1.1}, "400 °C": {"prefactor_THz": 83.0, "log10_of_the_rate_per_second": {"r²SCAN": 3.5, "HSE06": 2.9, "DD-PBE0": 2.7, "HISS": 2.1, "HSE06, relaxed": 2.9}, "range_in_decades": 1.4, "H's_rate_over_D's": 1.1}}, "notes": ["At the end, relaxing in HSE06 led to another structure, with a move of 0.9 Å, so that has no value."]}, {"hop": "from H on metal to a hydroxyl", "saddles_on_the_way": 1, "H_moves_Å": [2.49], "film's_change": {"furthest_move": "O by 0.65 Å", "move_over_0.5_Å": "2 O and 1 Ga", "bonds_broken": "2 In–O and 1 Ga–O", "bonds_made": "1 Zn–O"}, "saddle": {"its_unstable_mode_moves_most": "H", "hydrogen": [{"nearest_O_Å": 1.369, "next_O_Å": 2.51, "between_those_O_Å": 3.01, "nearest_O's_metals": "Ga at 1.87 Å (4 O), Ga at 1.87 Å (4 O)", "its_metals": "Ga at 1.67 Å (3 O)", "Bader_charge_e": -0.02}], "atoms_within_3.5_Å_of_the_moving_H_xyz": "H 0.00 0.00 0.00; O 0.13 -0.05 -1.36; Ga 0.38 1.22 1.08; Ga -0.24 -1.88 -1.25; O -0.90 2.34 0.15; O 2.18 1.63 0.75; In -1.62 -1.53 1.98; Ga 1.52 0.38 -2.54; O -1.36 -2.67 -0.02; In -2.79 1.20 0.19; O 2.47 -1.07 1.63; Zn 2.87 -1.33 -0.32; O 1.51 -2.54 -1.25; O 0.09 1.96 2.76; O -3.26 -0.81 0.87; O -2.95 0.31 -1.80", "imaginary_wavenumber_cm⁻¹": 1245}, "end": {"hydrogen_is": "a hydroxyl", "hydrogen": [{"nearest_O_Å": 0.995, "next_O_Å": 1.67, "between_those_O_Å": 2.64, "nearest_O's_metals": "Ga at 1.89 Å (4 O), Ga at 1.93 Å (4 O)", "Bader_charge_e": 0.64}], "trapped_electrons": {"of_the_highest_filled_level": "Ga with 3 O has 25% (and gains 0.84 e), In with 5 O has 12% (and gains 0.35 e)", "closest_of_those_metals": "Ga–In at 3.11 Å, against 3.83 in the perfect film"}}, "end_over_the_start_eV": {"r²SCAN": 0.54, "HSE06": 0.46, "DD-PBE0": 0.49, "HISS": 0.64, "HSE06, relaxed": 0.46}, "barrier_eV": {"r²SCAN": 1.69, "HSE06": 1.74, "DD-PBE0": 1.78, "HISS": 1.92, "HSE06, relaxed": 1.74}, "barrier's_range_across_methods": {"eV": 0.23, "percent_of_their_mean": 13}, "zero-point_change_eV": -0.05, "rates": {"100 °C": {"prefactor_THz": 660.0, "log10_of_the_rate_per_second": {"r²SCAN": -8.0, "HSE06": -8.7, "DD-PBE0": -9.2, "HISS": -11.2, "HSE06, relaxed": -8.6}, "range_in_decades": 3.2, "H's_rate_over_D's": 3.4}, "250 °C": {"prefactor_THz": 270.0, "log10_of_the_rate_per_second": {"r²SCAN": -1.8, "HSE06": -2.3, "DD-PBE0": -2.7, "HISS": -4.1, "HSE06, relaxed": -2.3}, "range_in_decades": 2.3, "H's_rate_over_D's": 2.0}, "400 °C": {"prefactor_THz": 200.0, "log10_of_the_rate_per_second": {"r²SCAN": 1.7, "HSE06": 1.3, "DD-PBE0": 1.0, "HISS": -0.1, "HSE06, relaxed": 1.3}, "range_in_decades": 1.8, "H's_rate_over_D's": 1.7}}}]}], "note_on_the_runs": "A run of rough relaxations has up to four, with the time of all and the steps of the longest.", "run_times": ["rough r²SCAN relaxations of a search, in our DFT code, 9 runs (168 atoms): 376 to 562 s each on 8 vCPUs (AMD EPYC, Intel Xeon).", "rough r²SCAN bands, with their saddles and descents, in our DFT code, 19 runs (168 atoms): 175 to 1,919 s each on 8 vCPUs (AMD EPYC, Intel Xeon).", "r²SCAN saddle search and single point, in our DFT code, 3 runs (168 atoms): 244 to 260 s each on 8 vCPUs (AMD EPYC).", "single points in HSE06, DD-PBE0, HISS, with the search for lower states, in our DFT code, 4 runs (168 atoms): 38 to 47 s each on one H200.", "HSE06 saddle search and single point, in our DFT code, 2 runs (168 atoms): 34 to 36 s each on one H200.", "r²SCAN relaxation and single point, in our DFT code, 2 runs (168 atoms): 217 to 238 s each on 8 vCPUs (AMD EPYC).", "HSE06 relaxation and single point, in our DFT code, 2 runs (168 atoms): 23 to 31 s each on one H200.", "the whole cell's rough r²SCAN force constants, by finite differences, in our DFT code, 2 runs (168 atoms): 169 to 184 s each on one H200.", "the whole cell's rough r²SCAN force constants, by finite differences, in our DFT code (168 atoms): 186 s on one H100."]}